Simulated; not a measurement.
{"series": "Adsorption of the hydrides of Si, P, S and Cl on hydroxylated wurtzite ZnO(10-10), with 3.0 terminal OH, 3.0 bridging OH and 3.0 H₂O per nm², beyond DFT", "what_changes": "the element", "about": "These values are gathered from the members' own records, and the series may have further members that aren't given here. A pair of members is compared in the methods that have both. The methods disagree on it if two put it in opposite orders, each by more than any stated margin, and it's otherwise too close to tell if one is within that margin. Signs are counted likewise. A percentage is null where the mean size is within the margin. Agreement between methods doesn't show that they're right.", "quantities": [{"quantity": "adsorption energy, in eV", "methods_and_checks": ["Plane-wave PAW DFT, with one adsorbate in a periodic slab's cell. A learned potential proposed the poses, r²SCAN+rVV10 relaxed the best, and the other functionals took its lowest structure, which they relaxed again on metals and left as it was elsewhere, so another form may be lower in them. Each value is for the lowest structure found in which the adsorbate stays whole, counted from the clean slab and the free adsorbate, and is negative for binding. A member that reacted in every start, or in effect in its lowest structure, is missing. Reactions weren't searched for and no barrier was calculated, so a member with no remark on a lower product may be only metastable too. Members can also differ in their cell, as each one's coverage shows, and unlike surfaces in their slab's thickness and in how fully they're ended. The methods beyond DFT are single points on r²SCAN+rVV10's structures. The RPA takes the whole slab and PBEsol's orbitals, and rSE adds renormalised single excitations. A CCSD(T)-corrected value is RPA+rSE's on the slab, or failing that r²SCAN+rVV10's, plus CCSD(T)'s difference from it on a capped cluster."], "members": [{"member": "SiH4", "note": "0.7 per nm²; no bond to the surface; in r²SCAN+rVV10 its class is unchecked against measurements; in RPA+rSE its class is unchecked against measurements", "RPA+rSE": -0.28, "RPA": -0.17, "r²SCAN+rVV10": -0.32, "rev-vdW-DF2": -0.25, "RPBE-D3": -0.32, "HSE06-D3": -0.34, "ωB97M-V": -0.32}, {"member": "H2S", "note": "0.7 per nm²; hydrogen-bonded; the search also met a lower product of a reaction, at -0.69 eV in r²SCAN+rVV10; in r²SCAN+rVV10 its class is unchecked against measurements; in RPA+rSE its class is unchecked against measurements", "RPA+rSE": -0.35, "RPA": -0.21, "r²SCAN+rVV10": -0.4, "rev-vdW-DF2": -0.32, "RPBE-D3": -0.41, "HSE06-D3": -0.39, "ωB97M-V": -0.34}, {"member": "HCl", "note": "0.7 per nm²; hydrogen-bonded; the search also met a lower product of a reaction, at -1.22 eV in r²SCAN+rVV10; in r²SCAN+rVV10 its class is unchecked against measurements; in RPA+rSE its class is unchecked against measurements", "RPA+rSE": -0.38, "RPA": -0.25, "r²SCAN+rVV10": -0.49, "rev-vdW-DF2": -0.45, "RPBE-D3": -0.45, "HSE06-D3": -0.48, "ωB97M-V": -0.37}], "agreement": {"margin": 0.05, "all methods": {"on_each_member's_sign": {"agree": 3, "disagree": 0}, "on_each_pair's_order": {"agree": 0, "disagree": 0, "too_close_to_tell": 3}}, "RPA against RPA+rSE": {"on_each_member's_sign": {"agree": 3, "disagree": 0}, "on_each_pair's_order": {"agree": 1, "disagree": 0, "too_close_to_tell": 2}, "mean_difference": 0.127, "mean_absolute_difference_as_percent_of_the_mean_size": 37.6, "mean_absolute_difference_in_changes_between_members_as_percent_of_their_mean_size": 30.0}, "r²SCAN+rVV10 against RPA+rSE": {"on_each_member's_sign": {"agree": 3, "disagree": 0}, "on_each_pair's_order": {"agree": 2, "disagree": 0, "too_close_to_tell": 1}, "mean_difference": -0.0667, "mean_absolute_difference_as_percent_of_the_mean_size": 19.8, "mean_absolute_difference_in_changes_between_members_as_percent_of_their_mean_size": 70.0}, "rev-vdW-DF2 against RPA+rSE": {"on_each_member's_sign": {"agree": 3, "disagree": 0}, "on_each_pair's_order": {"agree": 2, "disagree": 0, "too_close_to_tell": 1}, "mean_difference": -0.00333, "mean_absolute_difference_as_percent_of_the_mean_size": 12.9, "mean_absolute_difference_in_changes_between_members_as_percent_of_their_mean_size": 100.0}, "RPBE-D3 against RPA+rSE": {"on_each_member's_sign": {"agree": 3, "disagree": 0}, "on_each_pair's_order": {"agree": 2, "disagree": 0, "too_close_to_tell": 1}, "mean_difference": -0.0567, "mean_absolute_difference_as_percent_of_the_mean_size": 16.8, "mean_absolute_difference_in_changes_between_members_as_percent_of_their_mean_size": 30.0}, "HSE06-D3 against RPA+rSE": {"on_each_member's_sign": {"agree": 3, "disagree": 0}, "on_each_pair's_order": {"agree": 1, "disagree": 0, "too_close_to_tell": 2}, "mean_difference": -0.0667, "mean_absolute_difference_as_percent_of_the_mean_size": 19.8, "mean_absolute_difference_in_changes_between_members_as_percent_of_their_mean_size": 60.0}, "ωB97M-V against RPA+rSE": {"on_each_member's_sign": {"agree": 3, "disagree": 0}, "on_each_pair's_order": {"agree": 0, "disagree": 0, "too_close_to_tell": 3}, "mean_difference": -0.00667, "mean_absolute_difference_as_percent_of_the_mean_size": 5.9, "mean_absolute_difference_in_changes_between_members_as_percent_of_their_mean_size": 50.0}}}]}